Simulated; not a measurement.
{"formula": "Ac4TiO4Se4", "space_group": "C2/m", "property": "Bader charges", "method": {"name": "r²SCAN, with Bader's analysis of the density", "program": "our DFT code", "known_error": "In our tests on over 100 crystals, our DFT code's and VASP's mean charges of an element differed by 0.01 e in the median, and by about 0.3 e at most, in perchlorates, where our DFT code's match a calculation with all the electrons."}, "notes": ["Sites are numbered by element in the order of the structure's list, and are given only where an element's atoms differ by 0.05 e or more.", "A Bader charge is not an oxidation state: in a salt it's usually smaller, and in an alloy it also counts how the atoms share the space.", "Our own script averages the atoms' charges, and gives any maximum of the density on a bond between two like atoms of a non-metal or metalloid to those atoms.", "The values leave out spin–orbit coupling."], "values": {"mean_charges_e": {"Ac": 2.16, "Ti": 2.0, "O": -1.4, "Se": -1.27}, "charges_of_unlike_sites_e": {"O1": -1.35, "O2": -1.44, "Se1": -1.38, "Se2": -1.15}, "mean_basin_volumes_Å3": {"Ac": 23.3, "Ti": 9.1, "O": 13.7, "Se": 37.6}}, "structure": {"cell": {"a": 17.13, "b": 4.043, "c": 10.285, "beta": 118.02}, "sites": [["Ac", "4i", 0.2251, 0, 0.3195], ["Ac", "4i", 0.4771, 0, 0.6744], ["Ti", "2a", 0, 0, 0], ["O", "4i", 0.0483, 0, 0.2067], ["O", "4i", 0.3179, 0, 0.5916], ["Se", "4i", 0.1147, 0, 0.6269], ["Se", "4i", 0.3898, 0, 0.9807]], "relaxed_in": "r²SCAN", "starting_structure": "a guess, made by putting other elements into another crystal's structure, and relaxing or resizing it with learned potentials"}, "ground_state": {"method": "r²SCAN", "program": "our DFT code", "energy_above_hull_meV_per_atom": 41, "magnetic_order": "none"}, "notes_on_the_results": {"notes": ["The basins leave out 2% of the cell, where the density is under 0.001 electrons per bohr³.", "The remaining notes are on the crystal's structure and ground state.", "At its size, the gap in r²SCAN is typically 20 to 40% too narrow, by our tests, and can be under half the real one."]}, "run_times": {"this_property": ["Our DFT code, r²SCAN single point with Bader charges (13 atoms, 120 k-points): 70 s on 4 vCPUs (Intel Xeon)."]}}